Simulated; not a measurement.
{"series": "Adsorption of compounds of Ta on TiN(111), with a full layer of O in the places of the next N", "what_changes": "the ligands", "about": "These values are gathered from the members' own records, and the series may have further members that aren't given here. A pair of members is compared in the methods that have both. The methods disagree on it if two put it in opposite orders, each by more than any stated margin, and it's otherwise too close to tell if one is within that margin. Signs are counted likewise. A percentage is null where the mean size is within the margin. Agreement between methods doesn't show that they're right.", "quantities": [{"quantity": "adsorption energy, in eV", "methods_and_checks": ["Plane-wave PAW DFT, with one adsorbate in a periodic slab's cell. A learned potential proposed the poses, r²SCAN+rVV10 relaxed the best, and the other functionals took its lowest structure, which they relaxed again on metals and left as it was elsewhere, so another form may be lower in them. Each value is for the lowest structure found in which the adsorbate stays whole, counted from the clean slab and the free adsorbate, and is negative for binding. A member that reacted in every start, or in effect in its lowest structure, is missing. Reactions weren't searched for and no barrier was calculated, so a member with no remark on a lower product may be only metastable too. Members can also differ in their cell, as each one's coverage shows, and unlike surfaces in their slab's thickness and in how fully they're ended."], "members": [{"member": "TaCl5", "note": "1.1 per nm²; no bond to the surface; its class is unchecked against measurements", "r²SCAN+rVV10": -0.52, "rev-vdW-DF2": -0.41, "vdW-DF2": -0.48}, {"member": "Ta(NMe2)5", "note": "0.7 per nm²; N bonded to the surface's Ti at 2.03 Å, with 1 Ta–N bond much stretched, with 3 Ti–N bonds of the slab opened; its class is unchecked against measurements; its own record has a doubt", "r²SCAN+rVV10": -1.89, "rev-vdW-DF2": -1.63, "vdW-DF2": -2.22}, {"member": "Ta(NtBu)(NEt2)3", "note": "0.7 per nm²; N bonded to the surface's Ti at 2.07 Å, with 3 Ti–N bonds of the slab opened; its class is unchecked against measurements", "r²SCAN+rVV10": -2.12, "rev-vdW-DF2": -1.82, "vdW-DF2": -2.31}], "agreement": {"margin": 0.05, "all methods": {"on_each_member's_sign": {"agree": 3, "disagree": 0}, "on_each_pair's_order": {"agree": 3, "disagree": 0}}, "rev-vdW-DF2 against r²SCAN+rVV10": {"on_each_member's_sign": {"agree": 3, "disagree": 0}, "on_each_pair's_order": {"agree": 3, "disagree": 0}, "mean_difference": 0.223, "mean_absolute_difference_as_percent_of_the_mean_size": 14.8, "mean_absolute_difference_in_changes_between_members_as_percent_of_their_mean_size": 11.9}, "vdW-DF2 against r²SCAN+rVV10": {"on_each_member's_sign": {"agree": 3, "disagree": 0}, "on_each_pair's_order": {"agree": 3, "disagree": 0}, "mean_difference": -0.16, "mean_absolute_difference_as_percent_of_the_mean_size": 12.4, "mean_absolute_difference_in_changes_between_members_as_percent_of_their_mean_size": 23.1}}}]}